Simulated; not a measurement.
{"material": "amorphous Si₇₄Al₂₆ oxynitride with 35% N", "family": "silicate, aluminate and oxynitride glasses", "design": {"Al": 26, "Mg": 0, "Sr": 0, "La": 0, "Y": 0, "Sc": 0, "Ta": 0, "Ti": 0, "nitrogen": 35}, "nominal_atomic_percent": {"Si": 28.55, "Al": 10.03, "O": 39.92, "N": 21.49}, "method": "One small cell of this glass, which a learned potential quenched from the melt. r²SCAN in the DFT code relaxed the atoms without spin, in a cell whose volume the potential had set, and HSE06 was run on the result. A gap lies between a cell's highest filled and lowest empty levels at Γ, so tail and defect states count. The formation energy is from the elements' crystals and O₂ and N₂ molecules, with no correction. The quench is many orders of magnitude faster than any real melt's, and the glass has no hydrogen or pores, so a deposited film may be denser or lighter. This composition may crystallise, unmix or lose nitrogen when it is really melted.", "check_against_measurements": "None of these values has been checked against measurements.", "atoms_in_the_cell": {"Al": 9, "N": 17, "O": 32, "Si": 22}, "shows_crystalline_order": false, "formation_energy_ev_per_atom": -2.242, "r2scan_gap_ev": 3.217, "hse06_gap_ev": 4.118, "relaxation": {"converged": true, "steps": 6, "energy_change_ev": -0.097, "largest_force_left_ev_per_angstrom": 0.017}, "structure_from_the_learned_potential": {"cubic_cell_side_angstrom": 9.956, "positions_angstrom": {"Al": [[4.116, 3.903, 7.809], [0.027, 4.027, 5.467], [3.592, 6.162, 2.28], [2.282, 4.343, 3.699], [0.408, 0.588, 0.65], [2.54, 1.652, 2.483], [3.071, 2.05, 5.796], [4.984, 7.47, 6.421], [0.679, 6.802, 3.938]], "N": [[8.253, 2.77, 8.468], [1.17, 8.925, 1.077], [0.987, 5.184, 4.525], [8.177, 4.384, 5.341], [3.203, 2.224, 0.711], [5.982, 3.718, 3.77], [1.082, 8.024, 5.261], [1.071, 1.341, 8.906], [4.067, 7.898, 1.726], [2.612, 9.797, 3.43], [3.063, 4.728, 9.145], [1.69, 0.721, 6.036], [8.511, 7.869, 9.736], [7.07, 8.357, 2.219], [5.986, 7.959, 8.021], [6.07, 9.532, 0.342], [5.838, 5.908, 5.718]], "O": [[3.935, 0.118, 8.851], [0.457, 4.145, 9.375], [2.828, 2.674, 3.898], [8.127, 6.681, 7.014], [0.726, 1.7, 2.078], [1.057, 6.46, 0.136], [8.678, 0.374, 0.866], [9.071, 0.587, 7.222], [2.047, 7.084, 2.795], [9.866, 0.093, 3.92], [3.305, 7.396, 6.889], [7.234, 1.991, 5.844], [5.666, 3.601, 8.475], [2.429, 4.638, 1.894], [7.07, 5.682, 2.327], [1.088, 8.741, 7.815], [5.103, 0.166, 2.852], [6.931, 3.514, 0.885], [8.106, 2.193, 3.344], [3.842, 5.359, 3.877], [3.276, 2.318, 7.716], [1.2, 6.117, 7.519], [8.15, 6.911, 4.421], [0.604, 3.29, 6.964], [4.737, 4.741, 1.437], [4.857, 8.469, 4.951], [9.449, 7.076, 2.273], [0.312, 2.603, 4.498], [4.067, 3.846, 5.984], [6.436, 0.699, 7.911], [4.388, 1.063, 5.288], [7.323, 5.504, 9.137]], "Si": [[1.706, 7.542, 6.817], [9.631, 1.638, 3.427], [5.463, 8.901, 1.813], [0.079, 7.592, 0.696], [3.348, 3.957, 0.694], [7.704, 1.524, 7.341], [0.036, 2.928, 8.41], [5.542, 9.524, 8.695], [2.482, 8.529, 2.13], [7.846, 7.008, 2.821], [2.977, 1.445, 9.088], [7.065, 3.873, 9.212], [7.674, 9.096, 0.734], [1.293, 9.629, 4.743], [7.397, 3.049, 4.599], [1.474, 5.382, 8.95], [6.232, 4.311, 2.121], [7.56, 5.931, 5.664], [4.992, 4.704, 4.87], [0.738, 0.328, 7.404], [4.335, 9.81, 4.27], [7.45, 7.028, 8.48]]}}, "structure_relaxed_by_dft": {"cubic_cell_side_angstrom": 9.956, "positions_angstrom": {"Al": [[4.134, 3.917, 7.811], [0.029, 3.995, 5.448], [3.583, 6.186, 2.301], [2.266, 4.347, 3.68], [0.391, 0.585, 0.643], [2.537, 1.639, 2.489], [3.07, 2.04, 5.808], [4.99, 7.483, 6.397], [0.637, 6.795, 3.976]], "N": [[8.253, 2.788, 8.45], [1.157, 8.923, 1.082], [0.987, 5.174, 4.536], [8.182, 4.351, 5.344], [3.182, 2.237, 0.708], [5.98, 3.708, 3.779], [1.098, 8.024, 5.276], [1.078, 1.325, 8.9], [4.058, 7.913, 1.757], [2.618, 9.807, 3.434], [3.08, 4.74, 9.143], [1.69, 0.719, 6.049], [8.508, 7.886, 9.715], [7.075, 8.362, 2.228], [5.992, 7.975, 7.995], [6.061, 9.515, 0.341], [5.854, 5.917, 5.698]], "O": [[3.917, 0.116, 8.845], [0.458, 4.155, 9.368], [2.834, 2.691, 3.869], [8.142, 6.668, 6.999], [0.721, 1.686, 2.067], [1.054, 6.462, 0.127], [8.658, 0.389, 0.841], [9.063, 0.581, 7.235], [2.026, 7.092, 2.824], [9.868, 0.076, 3.917], [3.321, 7.401, 6.906], [7.23, 1.966, 5.852], [5.67, 3.614, 8.504], [2.427, 4.674, 1.876], [7.037, 5.704, 2.341], [1.083, 8.73, 7.827], [5.109, 0.186, 2.849], [6.965, 3.534, 0.898], [8.092, 2.157, 3.362], [3.834, 5.368, 3.886], [3.292, 2.333, 7.728], [1.206, 6.112, 7.517], [8.226, 6.878, 4.408], [0.611, 3.293, 6.959], [4.751, 4.737, 1.44], [4.837, 8.454, 4.915], [9.439, 7.07, 2.249], [0.331, 2.582, 4.476], [4.073, 3.853, 5.986], [6.421, 0.713, 7.937], [4.387, 1.059, 5.286], [7.324, 5.516, 9.122]], "Si": [[1.723, 7.543, 6.83], [9.627, 1.618, 3.436], [5.464, 8.904, 1.826], [0.069, 7.591, 0.677], [3.359, 3.971, 0.698], [7.693, 1.512, 7.35], [0.036, 2.94, 8.398], [5.533, 9.52, 8.7], [2.463, 8.528, 2.153], [7.851, 7.01, 2.822], [2.971, 1.449, 9.081], [7.079, 3.895, 9.224], [7.664, 9.092, 0.73], [1.289, 9.626, 4.757], [7.386, 3.026, 4.609], [1.483, 5.385, 8.947], [6.241, 4.309, 2.132], [7.578, 5.907, 5.652], [4.995, 4.714, 4.862], [0.727, 0.312, 7.41], [4.34, 9.814, 4.258], [7.451, 7.038, 8.456]]}}, "run_times": ["a learned potential's quench at 7 K/ps in LAMMPS, 4 melts to a run, 4 runs (399 to 402 atoms): 3,073 to 5,787 s each on 4 vCPUs (AMD EPYC, Intel Xeon).", "a learned potential's quench of 6 small cells in LAMMPS (83 atoms): 258 s on 4 vCPUs (AMD EPYC).", "r²SCAN relaxation, 6 runs (78 to 83 atoms): 13 to 26 s each on 16 vCPUs (AMD EPYC, Intel Xeon).", "r²SCAN single point, 6 runs (78 to 83 atoms): 6 to 13 s each on 16 vCPUs (AMD EPYC, Intel Xeon).", "HSE06 single point, 6 runs (78 to 83 atoms): 13 to 21 s each on 16 vCPUs (AMD EPYC, Intel Xeon)."]}